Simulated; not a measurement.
{"subject": "Diffusion of B along the Σ9 (114)[1-10] symmetric tilt boundary of W (bcc)", "series": ["Solutes and the host's own atoms diffusing along the Σ9 (114)[1-10] symmetric tilt boundary of W (bcc), in which the moving element changes", "Diffusion of B along grain boundaries of W (bcc), in which the boundary changes", "Diffusion of B along the Σ9 (114)[1-10] symmetric tilt boundary of metals, in which the host changes"], "method": "Plane-wave PAW r²SCAN, at a cutoff of 330 eV, with no spin–orbit coupling, zero-point energy, tunnelling or entropy. The periodic cell has 136 sites and one defect, 9.0 Å from its images. Its size is fixed, as are the atoms at its second boundary, 13.0 Å away. The perfect crystal's cell has 128 sites, and meshes that are about as dense. A learned potential proposed the defect's forms and the hops between them, some of several atoms at once, within about 4.5 Å of the boundary. An optimiser of ours then relaxed on r²SCAN's forces the forms that might be lowest, and the forms and saddles of the lowest routes, aiming at 0.03 eV/Å, on 4 k-points and with a Gaussian smearing of 0.25 eV. Those runs had no spin. For some lesser hop it found only a path that stays under the route's top, and no saddle. Hops in which atoms pass from site to site in a ring round the cell were left out. Each relaxed hop was traced from end to end, in steps that move no atom by more than about 1 Å, so a short one may have no points but its ends and its top. No frequencies were calculated. Each energy is a single point on 24 k-points, with a search for lower electronic states, extrapolated from a smearing of 0.15 eV. There the program solves a few k-points and interpolates to the rest, and the search's trials take a coarser mesh. The other methods are such single points on r²SCAN's deciding structures, on 24 k-points, scaled to their own volume of W: PBEsol (330 eV, lengths × 0.9952) and RPBE (330 eV, lengths × 1.0091). Lengths, charges and moments are r²SCAN's. A route is a chain of hops that carries B on without end, at least partly along the named direction, and its migration barrier is its highest point over that defect's lowest form. Each activation energy counts from the lowest state in its own cell, so where the boundary binds the mover it can have a higher one than the crystal and still carry more. An activation energy adds the cost of forming that defect from the lowest state of B in the same cell, with the host's atoms taken from or given to the perfect crystal. B was made to travel only as an interstitial.", "known_errors": "In random cases without a gap, a second search, twice as hard and on another potential, changed the easiest direction's value by 0.03 eV on average (2% of the mean value), and by over 0.1 eV in 4 of 32, and the other direction's by 0.02 eV on average (1% of the mean value), and by over 0.1 eV in 3 of 32. In tests, mostly of metals' grain boundaries, a new search in a cell of about twice the area changed the easiest direction's value by 0.15 eV on average (8% of the mean value), and by over 0.1 eV in 7 of 12, and the other direction's by 0.13 eV on average (6% of the mean value), and by over 0.1 eV in 3 of 11. One ordered boundary or interface at 0 K isn't a real one, which is more disordered and has many routes.", "lab_check": "This sort missed its lab check, of activation energies in metals. Differences between guests in one metal were off by 0.41 eV, or 148% of their measured size. Differences between metals' self-diffusion were off by 0.50 eV, or 54% of their measured size. Most guests' measurements are of the triple product, which includes segregation, and were compared with the route's top over the guest in the perfect crystal. The median of three of our higher-energy boundaries stood for a polycrystal. Each was taken in its easiest direction, though a real polycrystal needs the harder ones too.", "clean_boundary": {"method": "r²SCAN", "crystal": "bcc", "sigma": 9, "disorientation_deg": 38.94, "energy_J_m2": 2.654, "excess_volume_A": 0.35, "work_of_separation_J_m2": 5.47, "roomiest_hole_radius_A": 2.22, "roomiest_hole_radius_in_the_bulk_A": 1.77, "repeat_in_coincidence_cells": 1, "found_by": "A search of 4,197 trials on interatomic potentials, ranked by the learned PET-MAD, varied the grains' slide, the boundary's number of atoms and its repeat, at the crystal's composition. r²SCAN relaxed the lowest candidates, and this is the lowest of those that ended soundly, or the simplest that ties with it."}, "in_the_perfect_crystal": [{"defect": "B on a site", "searched": {"PET-MAD": {"starts": 5, "forms": 1}, "r²SCAN": {"forms": 1}}, "forms": [{"form": "A", "B": {"neighbours_A": {"W": [2.35, 2.35, 2.35, 2.35, 2.43]}, "next_atom_beyond_those_A": 3.24, "Voronoi_volume_A3": 14.9, "from_the_nearest_W_site_A": 0.78, "Bader_charge_e": -0.78}, "over_the_lowest_form_eV": {"r²SCAN": 0.0}}], "lowest_form_over_the_lowest_state_of_B_here_eV": {"r²SCAN": 0.6, "PBEsol": 0.4, "RPBE": 0.55}}, {"defect": "B as an interstitial", "searched": {"PET-MAD": {"starts": 18, "forms": 1, "paths": 9}, "r²SCAN": {"forms": 1, "paths": 1}}, "forms": [{"form": "A", "B": {"neighbours_A": {"W": [1.97, 1.97, 2.21, 2.21, 2.21, 2.21]}, "next_atom_beyond_those_A": 3.55, "Voronoi_volume_A3": 9.6, "Bader_charge_e": -1.28}, "over_the_lowest_form_eV": {"r²SCAN": 0.0}}], "lowest_form_over_the_lowest_state_of_B_here_eV": {"r²SCAN": 0.0, "PBEsol": 0.0, "RPBE": 0.0}, "main_hops": [{"hop": 1, "between_forms": ["A", "A"], "atoms_that_move_A": [["B", 1.58]], "B_at_the_top": {"neighbours_A": {"W": [2.03, 2.03, 2.03, 2.03]}, "next_atom_beyond_those_A": 2.79, "Voronoi_volume_A3": 10.5, "Bader_charge_e": -0.98}, "top_over_its_two_ends_eV": {"r²SCAN": [1.7, 1.7]}, "top_over_the_lowest_form_eV": {"r²SCAN": 1.7}}], "lowest_route_in_any_direction": {"hops_in_a_repeat": 2, "repeat_A": 3.17, "highest_hop": 1, "migration_barrier_eV": {"r²SCAN": 1.7, "PBEsol": 1.6, "RPBE": 1.57}}}], "at_the_boundary": [{"defect": "B on a site", "searched": {"PET-MAD": {"starts": 28, "forms": 14}, "r²SCAN": {"forms": 1}}, "forms": [{"form": "A", "B": {"height_A": 0.0, "neighbours_A": {"W": [2.35, 2.48, 2.54, 2.54, 2.6, 2.6, 2.64, 2.75, 2.87]}, "next_atom_beyond_those_A": 3.19, "Voronoi_volume_A3": 13.5, "from_the_nearest_W_site_A": 0.28, "Bader_charge_e": -0.96}, "over_the_lowest_form_eV": {"r²SCAN": 0.0}}], "lowest_form_over_the_lowest_state_of_B_here_eV": {"r²SCAN": 2.17, "PBEsol": 2.04, "RPBE": 2.11}}, {"defect": "B as an interstitial", "searched": {"PET-MAD": {"starts": 99, "forms": 38, "paths": 678}, "r²SCAN": {"forms": 12, "paths": 10, "further_tops_looked_at": 34}}, "forms": [{"form": "A", "B": {"height_A": 0.07, "neighbours_A": {"W": [2.27, 2.28, 2.28, 2.29, 2.29, 2.29, 2.33]}, "next_atom_beyond_those_A": 3.38, "Voronoi_volume_A3": 11.0, "Bader_charge_e": -1.21}, "over_the_lowest_form_eV": {"r²SCAN": 0.0}}, {"form": "B", "B": {"height_A": 1.55, "neighbours_A": {"W": [2.13, 2.18, 2.23, 2.28, 2.29, 2.29]}, "next_atom_beyond_those_A": 3.22, "Voronoi_volume_A3": 11.3, "Bader_charge_e": -1.16}, "over_the_lowest_form_eV": {"r²SCAN": 1.04}}, {"form": "C", "B": {"height_A": 1.7, "neighbours_A": {"W": [2.13, 2.17, 2.23, 2.28, 2.28, 2.29]}, "next_atom_beyond_those_A": 3.24, "Voronoi_volume_A3": 11.3, "Bader_charge_e": -1.16}, "over_the_lowest_form_eV": {"r²SCAN": 1.11}}, {"form": "D", "B": {"height_A": 2.44, "neighbours_A": {"W": [2.03, 2.11, 2.15, 2.2, 2.2, 2.35]}, "next_atom_beyond_those_A": 3.59, "Voronoi_volume_A3": 11.3, "Bader_charge_e": -1.2}, "host_atoms_well_off_their_sites": 1, "over_the_lowest_form_eV": {"r²SCAN": 3.69}}, {"form": "E", "B": {"height_A": 2.33, "neighbours_A": {"W": [2.12, 2.2, 2.2, 2.2, 2.22, 2.33]}, "next_atom_beyond_those_A": 3.43, "Voronoi_volume_A3": 11.8, "Bader_charge_e": -1.17}, "host_atoms_well_off_their_sites": 1, "over_the_lowest_form_eV": {"r²SCAN": 3.79}}], "lowest_form_over_the_lowest_state_of_B_here_eV": {"r²SCAN": 0.0, "PBEsol": 0.0, "RPBE": 0.0}, "main_hops": [{"hop": 1, "between_forms": ["C", "A"], "atoms_that_move_A": [["B", 2.85]], "B_at_the_top": {"height_A": 1.12, "neighbours_A": {"W": [2.09, 2.21, 2.22, 2.26, 2.29]}, "next_atom_beyond_those_A": 3.08, "Voronoi_volume_A3": 13.0, "Bader_charge_e": -0.88}, "top_over_its_two_ends_eV": {"r²SCAN": [1.07, 2.18]}, "top_over_the_lowest_form_eV": {"r²SCAN": 2.18}}, {"hop": 2, "between_forms": ["E", "B"], "atoms_that_move_A": [["B", 2.73], ["W", 1.48]], "B_at_the_top": {"height_A": 2.01, "neighbours_A": {"W": [2.13, 2.16, 2.34, 2.34, 2.53]}, "next_atom_beyond_those_A": 2.79, "Voronoi_volume_A3": 13.1, "Bader_charge_e": -0.91}, "top_over_its_two_ends_eV": {"r²SCAN": [0.14, 2.88]}, "top_over_the_lowest_form_eV": {"r²SCAN": 3.92}}, {"hop": 3, "between_forms": ["A", "D"], "atoms_that_move_A": [["B", 2.84], ["W", 1.04]], "B_at_the_top": {"height_A": 1.68, "neighbours_A": {"W": [2.07, 2.07, 2.36, 2.37, 2.6]}, "next_atom_beyond_those_A": 3.05, "Voronoi_volume_A3": 13.9, "Bader_charge_e": -0.83}, "top_over_its_two_ends_eV": {"r²SCAN": [4.18, 0.49]}, "top_over_the_lowest_form_eV": {"r²SCAN": 4.18}}, {"hop": 4, "between_forms": ["D", "E"], "atoms_that_move_A": [["W", 2.26]], "W_at_the_top": {"height_A": 0.69, "neighbours_A": {"B": [1.96]}, "next_atom_beyond_those_A": 2.43, "Voronoi_volume_A3": 15.9, "Bader_charge_e": 0.09}, "top_over_its_two_ends_eV": {"r²SCAN": [0.74, 0.64]}, "top_over_the_lowest_form_eV": {"r²SCAN": 4.43}}], "lowest_route_along_[1-10]": {"hops_in_a_repeat": 2, "repeat_A": {"[1-10]": 4.48, "[22-1]": 0.0}, "highest_hop": 1, "migration_barrier_eV": {"r²SCAN": 2.18, "PBEsol": 2.15, "RPBE": 2.04}}, "lowest_route_along_[22-1]": {"hops_in_a_repeat": 4, "repeat_A": {"[1-10]": 2.24, "[22-1]": 4.75}, "highest_hop": 4, "migration_barrier_eV": {"r²SCAN": 4.43, "PBEsol": 4.35, "RPBE": 4.1}}}], "result": {"in the perfect crystal": {"carried_in_r²SCAN_by": "B as an interstitial", "activation_energy_eV": {"r²SCAN": 1.7, "PBEsol": 1.6, "RPBE": 1.57}}, "along [1-10]": {"carried_in_r²SCAN_by": "B as an interstitial", "activation_energy_eV": {"r²SCAN": 2.18, "PBEsol": 2.15, "RPBE": 2.04}}, "along [22-1]": {"carried_in_r²SCAN_by": "B as an interstitial", "activation_energy_eV": {"r²SCAN": 4.43, "PBEsol": 4.35, "RPBE": 4.1}}, "segregation_energy_eV_negative_if_bound": {"r²SCAN": -4.22, "PBEsol": -4.15, "RPBE": -3.87}, "easiest_top_over_the_lowest_state_in_the_perfect_crystal_eV": {"r²SCAN": -2.04, "PBEsol": -2.0, "RPBE": -1.83}, "easiest_direction_less_the_perfect_crystal_eV": {"r²SCAN": 0.48, "PBEsol": 0.55, "RPBE": 0.48}, "agreement": "The methods agree on the sign. In r²SCAN, PBEsol and RPBE the activation energy is higher along the boundary. They span 0.07 eV, or 13% of the largest.", "with_the_segregation_energy_counted": {"about": "That difference plus the segregation energy is the change in the activation energy of the flux of B, while it's dilute and in equilibrium with the perfect crystal. A strongly bound one soon fills its sites, and then gains less.", "easiest_direction_less_the_perfect_crystal_eV": {"r²SCAN": -3.74, "PBEsol": -3.6, "RPBE": -3.4}, "agreement": "The methods agree on the sign. In r²SCAN, PBEsol and RPBE that flux has a lower activation energy along the boundary. They span 0.34 eV, or 9% of the largest."}, "log10_rates": {"about": "The common logarithm of (kT/h) exp(−E/kT), per second, with that activation energy as E. The prefactor is assumed, and entropies and correlation are left out, so it may be off by a few powers of ten.", "at_100_C": {"easiest direction": {"r²SCAN": -16.6, "PBEsol": -16.1, "RPBE": -14.7, "spread": 1.9}, "perfect crystal": {"r²SCAN": -10.1, "PBEsol": -8.7, "RPBE": -8.3, "spread": 1.8}}, "at_400_C": {"easiest direction": {"r²SCAN": -3.2, "PBEsol": -2.9, "RPBE": -2.1, "spread": 1.1}, "perfect crystal": {"r²SCAN": 0.4, "PBEsol": 1.2, "RPBE": 1.4, "spread": 1.0}}}}, "structures": {"of": "B as an interstitial, at the boundary, relaxed in r²SCAN", "cell_A": [[8.9633, 0.0, 0.0], [0.0, 9.507, 0.0], [0.0, 0.0, 26.0919]], "boundary_at_z_A": 13.05, "symbols": "W W W W W W W W W W W W W W W W W W W W W W W W W W W W W W W W W W W W W W W W W W W W W W W W W W W W W W W W W W W W W W W W W W W W W W W W W W W W W W W W W W W W W W W W W W W W W W W W W W W W W W W W W W W W W W W W W W W W W W W W W W W W W W W W W W W W W W W W B", "lowest_form_A": [[-1.12, 2.42, 0.05], [1.12, 4.51, 0.35], [1.12, 1.89, 1.45], [1.12, 1.8, 24.79], [3.36, 2.42, 0.05], [5.6, 4.51, 0.35], [5.6, 1.89, 1.45], [5.6, 1.8, 24.79], [1.12, 7.17, 0.05], [3.36, 9.26, 0.35], [3.36, 6.64, 1.45], [3.36, 6.55, 24.79], [5.6, 7.17, 0.05], [7.84, 9.26, 0.35], [7.84, 6.64, 1.45], [7.84, 6.55, 24.79], [-1.12, 4.04, 2.12], [3.36, 1.35, 2.86], [1.12, 3.48, 3.6], [1.12, 0.82, 4.36], [-1.12, 2.94, 5.09], [3.36, 0.3, 5.84], [1.12, 2.41, 6.58], [-1.12, 4.52, 7.33], [3.36, 1.89, 8.07], [1.12, 4.0, 8.8], [1.12, 1.33, 9.56], [-1.12, 3.47, 10.33], [3.36, 0.77, 11.01], [1.12, 2.95, 11.74], [3.39, 2.29, 13.1], [1.12, 0.27, 13.4], [1.12, 2.9, 14.48], [3.36, 0.72, 15.18], [-1.12, 3.42, 15.92], [1.12, 1.28, 16.67], [1.12, 3.93, 17.43], [3.36, 1.82, 18.15], [-1.12, 4.45, 18.9], [1.12, 2.34, 19.66], [3.36, 0.23, 20.4], [-1.12, 2.86, 21.14], [1.12, 0.74, 21.87], [1.12, 3.4, 22.64], [3.36, 1.27, 23.4], [-1.12, 3.98, 24.07], [3.36, 4.04, 2.12], [7.84, 1.35, 2.86], [5.6, 3.48, 3.6], [5.6, 0.82, 4.36], [3.36, 2.94, 5.09], [7.84, 0.3, 5.84], [5.6, 2.42, 6.59], [3.36, 4.52, 7.33], [7.84, 1.89, 8.07], [5.6, 4.01, 8.82], [5.6, 1.34, 9.57], [3.36, 3.47, 10.33], [7.84, 0.77, 11.01], [5.6, 2.94, 11.73], [7.81, 2.29, 13.1], [5.6, 0.24, 13.39], [5.6, 2.87, 14.5], [7.85, 0.72, 15.18], [3.36, 3.42, 15.92], [5.6, 1.28, 16.66], [5.6, 3.94, 17.42], [7.84, 1.82, 18.15], [3.36, 4.45, 18.9], [5.6, 2.34, 19.65], [7.84, 0.23, 20.4], [3.36, 2.86, 21.14], [5.6, 0.74, 21.87], [5.6, 3.4, 22.64], [7.84, 1.26, 23.4], [3.36, 3.98, 24.07], [1.12, 8.8, 2.11], [5.6, 6.1, 2.86], [3.36, 8.23, 3.6], [3.36, 5.57, 4.36], [1.12, 7.69, 5.08], [5.6, 5.06, 5.84], [3.36, 7.17, 6.59], [1.12, 9.28, 7.34], [5.6, 6.64, 8.07], [3.36, 8.76, 8.81], [3.36, 6.1, 9.57], [1.12, 8.24, 10.34], [5.6, 5.53, 11.01], [3.36, 7.7, 11.74], [5.6, 7.09, 13.1], [3.38, 4.95, 13.4], [3.36, 7.63, 14.5], [5.6, 5.48, 15.18], [1.12, 8.18, 15.92], [3.37, 6.04, 16.67], [3.36, 8.69, 17.42], [5.6, 6.57, 18.16], [1.12, 9.21, 18.9], [3.36, 7.1, 19.65], [5.6, 4.98, 20.4], [1.12, 7.62, 21.14], [3.36, 5.49, 21.87], [3.36, 8.15, 22.64], [5.6, 6.02, 23.4], [1.12, 8.73, 24.08], [5.6, 8.8, 2.12], [10.08, 6.1, 2.86], [7.84, 8.23, 3.6], [7.84, 5.57, 4.36], [5.6, 7.7, 5.09], [10.08, 5.06, 5.83], [7.84, 7.17, 6.59], [5.6, 9.28, 7.34], [10.08, 6.65, 8.06], [7.84, 8.76, 8.81], [7.84, 6.1, 9.57], [5.6, 8.24, 10.35], [10.08, 5.55, 10.97], [7.84, 7.7, 11.74], [10.08, 7.07, 13.11], [7.82, 4.95, 13.4], [7.84, 7.63, 14.5], [10.09, 5.51, 15.26], [5.6, 8.18, 15.91], [7.83, 6.04, 16.67], [7.84, 8.69, 17.42], [10.09, 6.57, 18.16], [5.6, 9.21, 18.9], [7.84, 7.1, 19.65], [10.08, 4.98, 20.4], [5.6, 7.62, 21.14], [7.84, 5.49, 21.87], [7.84, 8.15, 22.64], [10.08, 6.02, 23.4], [5.6, 8.73, 24.08], [1.12, 4.79, 13.11]], "top_of_the_easiest_route_A": [[-1.12, 2.42, 0.05], [1.12, 4.51, 0.35], [1.12, 1.89, 1.45], [1.12, 1.8, 24.79], [3.36, 2.42, 0.05], [5.6, 4.51, 0.35], [5.6, 1.89, 1.45], [5.6, 1.8, 24.79], [1.12, 7.17, 0.05], [3.36, 9.26, 0.35], [3.36, 6.64, 1.45], [3.36, 6.55, 24.79], [5.6, 7.17, 0.05], [7.84, 9.26, 0.35], [7.84, 6.64, 1.45], [7.84, 6.55, 24.79], [-1.12, 4.05, 2.11], [3.36, 1.36, 2.86], [1.11, 3.49, 3.59], [1.11, 0.83, 4.36], [-1.14, 2.96, 5.08], [3.35, 0.32, 5.83], [1.1, 2.44, 6.58], [-1.14, 4.55, 7.34], [3.33, 1.92, 8.06], [1.1, 4.05, 8.8], [1.09, 1.39, 9.54], [-1.14, 3.53, 10.33], [3.27, 0.83, 10.97], [1.08, 2.97, 11.72], [3.34, 2.37, 13.1], [1.13, 0.23, 13.4], [1.12, 2.87, 14.49], [3.39, 0.71, 15.19], [-1.1, 3.38, 15.92], [1.16, 1.25, 16.66], [1.14, 3.91, 17.42], [3.39, 1.79, 18.17], [-1.1, 4.42, 18.91], [1.14, 2.32, 19.66], [3.38, 0.21, 20.41], [-1.1, 2.84, 21.14], [1.13, 0.72, 21.88], [1.13, 3.39, 22.64], [3.37, 1.25, 23.41], [-1.11, 3.97, 24.08], [3.36, 4.05, 2.11], [7.84, 1.36, 2.86], [5.59, 3.49, 3.6], [5.59, 0.83, 4.35], [3.35, 2.96, 5.08], [7.83, 0.32, 5.83], [5.58, 2.45, 6.57], [3.34, 4.55, 7.33], [7.82, 1.92, 8.06], [5.58, 4.05, 8.81], [5.57, 1.41, 9.53], [3.33, 3.54, 10.33], [7.83, 0.83, 10.98], [5.58, 3.03, 11.74], [7.85, 2.31, 13.12], [5.41, 0.4, 12.44], [5.61, 2.82, 14.52], [7.9, 0.68, 15.23], [3.39, 3.38, 15.91], [5.62, 1.24, 16.69], [5.62, 3.9, 17.43], [7.87, 1.79, 18.17], [3.38, 4.43, 18.9], [5.62, 2.32, 19.66], [7.86, 0.21, 20.41], [3.37, 2.84, 21.14], [5.62, 0.72, 21.88], [5.61, 3.39, 22.64], [7.85, 1.25, 23.41], [3.37, 3.97, 24.08], [1.12, 8.8, 2.11], [5.6, 6.11, 2.86], [3.35, 8.24, 3.59], [3.35, 5.59, 4.36], [1.11, 7.71, 5.08], [5.59, 5.08, 5.83], [3.35, 7.19, 6.58], [1.1, 9.3, 7.32], [5.58, 6.67, 8.07], [3.33, 8.79, 8.79], [3.34, 6.13, 9.57], [1.09, 8.27, 10.33], [5.59, 5.6, 11.05], [3.34, 7.71, 11.72], [5.62, 7.22, 13.13], [3.4, 5.02, 13.42], [3.37, 7.63, 14.5], [5.63, 5.43, 15.13], [1.16, 8.13, 15.94], [3.39, 5.99, 16.66], [3.38, 8.66, 17.44], [5.62, 6.52, 18.17], [1.14, 9.18, 18.91], [3.38, 7.07, 19.66], [5.62, 4.96, 20.41], [1.14, 7.6, 21.14], [3.37, 5.48, 21.88], [3.37, 8.14, 22.64], [5.61, 6.01, 23.41], [1.13, 8.72, 24.08], [5.6, 8.8, 2.11], [10.08, 6.11, 2.86], [7.83, 8.24, 3.6], [7.83, 5.59, 4.36], [5.59, 7.71, 5.08], [10.07, 5.08, 5.83], [7.83, 7.19, 6.58], [5.58, 9.31, 7.32], [10.06, 6.67, 8.07], [7.82, 8.79, 8.8], [7.82, 6.14, 9.59], [5.58, 8.25, 10.28], [10.06, 5.55, 11.01], [7.84, 7.76, 11.74], [10.09, 7.1, 13.09], [7.82, 4.97, 13.3], [7.91, 7.54, 14.57], [10.12, 5.45, 15.18], [5.63, 8.08, 16.02], [7.87, 5.97, 16.68], [7.88, 8.66, 17.46], [10.11, 6.54, 18.16], [5.62, 9.18, 18.92], [7.86, 7.06, 19.66], [10.1, 4.96, 20.4], [5.62, 7.59, 21.14], [7.86, 5.48, 21.88], [7.85, 8.14, 22.64], [10.09, 6.01, 23.41], [5.61, 8.72, 24.08], [-2.67, -0.39, 14.17]]}, "run_times": ["search for forms and paths on the learned potential PET-MAD, 22 runs (128 to 137 atoms): 3 to 2,114 s each on 8 vCPUs (AMD EPYC, Intel Xeon).", "search for forms and paths on the learned potential PET-MAD (137 atoms): 5,881 s on 16 vCPUs (AMD EPYC).", "r²SCAN relaxations of forms, paths and saddles in the DFT code, 47 runs (128 to 137 atoms): 151 to 3,276 s each on 8 vCPUs (AMD EPYC, Intel Xeon).", "r²SCAN single point, with a search for lower electronic states, in the DFT code, 12 runs (128 to 137 atoms): 28 to 42 s each on one H100.", "PBEsol stresses of the perfect crystal, for its lattice, in the DFT code (1 atoms): 4 s on 16 vCPUs (AMD EPYC).", "PBEsol single point, with a search for lower electronic states, in the DFT code, 5 runs (129 to 137 atoms): 17 to 24 s each on one H100.", "RPBE stresses of the perfect crystal, for its lattice, in the DFT code (1 atoms): 5 s on 16 vCPUs (AMD EPYC).", "RPBE single point, with a search for lower electronic states, in the DFT code, 5 runs (128 to 137 atoms): 14 to 24 s each on one H100.", "r²SCAN single point, with a search for lower electronic states, in the DFT code, 2 runs (129 to 136 atoms): 30 to 35 s each on one H200.", "PBEsol single point, with a search for lower electronic states, in the DFT code, 2 runs (128 to 136 atoms): 88 to 303 s each on 16 vCPUs (AMD EPYC).", "RPBE single point, with a search for lower electronic states, in the DFT code, 2 runs (128 to 136 atoms): 81 to 293 s each on 16 vCPUs (AMD EPYC).", "PBEsol single point, with a search for lower electronic states, in the DFT code, 2 runs (128 to 129 atoms): 14 to 16 s each on one H200.", "RPBE single point, with a search for lower electronic states, in the DFT code, 2 runs (129 atoms): 15 to 21 s each on one H200.", "r²SCAN single point, with a search for lower electronic states, in the DFT code (128 atoms): 241 s on 16 vCPUs (AMD EPYC)."]}